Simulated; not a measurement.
{"formula": "TaTcS4", "space_group": "Pm", "property": "Bader charges", "method": {"name": "r²SCAN+rVV10, with Bader's analysis of the density", "program": "our DFT code", "known_error": "In our tests on over 100 crystals, our DFT code's and VASP's mean charges of an element differed by 0.01 e in the median, and by about 0.3 e at most, in perchlorates, where our DFT code's match a calculation with all the electrons."}, "notes": ["Sites are numbered by element in the order of the structure's list, and are given only where an element's atoms differ by 0.05 e or more.", "A Bader charge is not an oxidation state: in a salt it's usually smaller, and in an alloy it also counts how the atoms share the space.", "Our own script averages the atoms' charges, and gives any maximum of the density on a bond between two like atoms of a non-metal or metalloid to those atoms.", "The values leave out spin–orbit coupling."], "caution": "The crystal's structure or ground state is in some doubt; see the notes after the results.", "values": {"mean_charges_e": {"Ta": 1.88, "Tc": 0.9, "S": -0.69}, "charges_of_unlike_sites_e": {"S1": -0.62, "S2": -0.62, "S3": -0.76, "S4": -0.77}, "mean_basin_volumes_Å3": {"Ta": 11.8, "Tc": 13.3, "S": 21.2}}, "structure": {"cell": {"a": 5.545, "b": 3.21, "c": 6.467, "beta": 107.08}, "sites": [["Ta", "1a", 0, 0, 0], ["Tc", "1b", 0.5003, 0.5, 0.0002], ["S", "1a", 0.2526, 0, 0.7517], ["S", "1a", 0.4223, 0, 0.248], ["S", "1b", 0.7373, 0.5, 0.7457], ["S", "1b", 0.9119, 0.5, 0.2553]], "relaxed_in": "r²SCAN+rVV10", "starting_structure": "a guess, made by putting other elements into another crystal's structure, and relaxing or resizing it with learned potentials"}, "ground_state": {"method": "r²SCAN+rVV10", "program": "our DFT code", "energy_above_hull_meV_per_atom": 0, "magnetic_order": "none"}, "notes_on_the_results": {"notes": ["The remaining notes are on the crystal's structure and ground state.", "In r²SCAN+rVV10, a gap as narrow as this crystal's is often half the real one, or less."]}, "run_times": {"this_property": ["Our DFT code, r²SCAN+rVV10 single point with Bader charges (6 atoms, 336 k-points): 36 s on 4 vCPUs (Intel Xeon)."]}}